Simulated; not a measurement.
{"formula": "KCaReH9", "space_group": "Pnma", "property": "plasma frequency and Fermi velocity", "method": {"name": "r²SCAN", "program": "The DFT code and BoltzTraP2 26.3.1", "known_error": "In our tests on 28 metals, its plasma frequencies missed the measured ones by 13% in the median and were mostly too high, most of all in the magnets Fe and FeSn, at 1.7 and 2.6 times the measured."}, "notes": ["BoltzTraP2 interpolated the bands from 3780 irreducible k-points. The sums over the Fermi surface are at 300 K, without spin–orbit coupling. The plasma frequency is Drude's, unscreened. All electrons are taken to have one mean free path λ, which isn't calculated. Correlations that make electrons heavier are left out."], "values": {"plasma_frequency_eV": 1.03, "rms_fermi_velocity_1e5_m_per_s": 1.84, "resistivity_times_mean_free_path_1e-16_ohm_m2": 89.9, "lowest_plasma_frequency_eV": 0.61, "highest_plasma_frequency_eV": 1.54, "resistivity_times_mean_free_path_along_best_axis_1e-16_ohm_m2": 41.2, "resistivity_times_mean_free_path_along_worst_axis_1e-16_ohm_m2": 241}, "structure": {"cell": {"a": 9.3, "b": 5.081, "c": 9.989}, "sites": [["K", "4c", 0.0285, 0.25, 0.1542], ["Ca", "4c", 0.1231, 0.25, 0.5705], ["Re", "4c", 0.2731, 0.25, 0.8653], ["H", "4c", 0.0949, 0.25, 0.8489], ["H", "4c", 0.3774, 0.25, 0.0245], ["H", "4c", 0.3659, 0.25, 0.7198], ["H", "8d", 0.0914, 0.5052, 0.3703], ["H", "8d", 0.1994, 0.0243, 0.9729], ["H", "8d", 0.2177, -0.0007, 0.7656]], "relaxed_in": "r²SCAN", "starting_structure": "a guess, made by putting other elements into another crystal's structure, and relaxing or resizing it with learned potentials"}, "ground_state": {"method": "r²SCAN", "program": "dft", "energy_above_hull_meV_per_atom": 52, "magnetic_order": "none"}, "notes_on_the_results": {"notes": ["The plasma frequency is 1.54 eV along b, 0.65 along a and 0.61 along c, with a root mean square of 1.03. On their own k-mesh, these sums have 0.12 states per eV and atom at the Fermi level.", "The resistivity times λ is 41.2 × 10⁻¹⁶ Ω m² along b, 201 along a and 241 along c, with a harmonic mean of 89.9.", "The remaining notes are on the crystal's structure and ground state.", "The ground state's Fermi level lies about 0.6 eV above a gap of about 4.3 eV, with 4 electrons between them for every 48 atoms."]}, "run_times": {"this_property": ["r²SCAN single point with band energies, 11 runs (48 atoms, 108 k-points): from 15 s (bands at 90 k-points) to 6.3 min (bands at 3,780 k-points) on 16 vCPUs, summing to 13 min.", "BoltzTraP2, band interpolation and Boltzmann transport, 5 runs (48 atoms, 4 bands): from 2 s (39 irreducible k-points) to 10 s (1,365 irreducible k-points) on 4 vCPUs (Intel Xeon), summing to 19 s.", "BoltzTraP2, band interpolation and Boltzmann transport (48 atoms, 4 bands, 3,780 irreducible k-points): 47 s on 32 vCPUs (AMD EPYC).", "Together these used 4.0 vCPU-hours."]}}